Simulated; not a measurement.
{"material": "C2/c Bi₂Se₃O₁₀(11-1) on P2₁/c ZrO₂(110)", "family": "junctions of semiconductors and insulators", "design": {"substrate": "ZrO2", "film": "Bi2Se3O10", "fit": 1}, "method": "One abrupt interface between two stoichiometric slabs in vacuum, at 0 K, with the film strained to the substrate. Indices are on the axes of each space group's standard setting. Each crystal was relaxed beforehand in r²SCAN+rVV10 in VASP. The learned potential PET-MAD ranked its faces and endings, and with D3 chose the arrangement, and but for magnetic metals and some other magnets set the film's thinning and inner displacements and each slab's far face, which DFT holds as they are. r²SCAN+rVV10 in our DFT code (PAW, 480 eV, dipole correction) relaxed up to 6 Å on each side of the interface, and the same atoms of each slab alone, for up to three pairs of endings. The values are those of the pair with the highest work of separation less the cost of its two cuts, which is the potential's less what the bare slabs gain in DFT. Band edges are those of the unstrained bulk crystals in HSE06, plus any spin–orbit shift, lined up by the atoms' potentials in each slab's middle, and followed to the interface along any field there. The spin–orbit shifts of Bi₂Se₃O₁₀ are HSE06's own, on that build. They're how far the whole zone's edges move, against the mean potential, when the coupling is turned on. The spin–orbit shifts of ZrO₂ are from r²SCAN in VASP.", "check_against_measurements": {"summary": "The valence offsets were compared with published measurements on 103 pairs, whatever face was measured, and the conduction offsets on 40, many of them derived from measured gaps. They were 0.91 and 0.93 eV off (root mean square). Half of the valence offsets were within 0.38 eV, but 19 missed by over 1 eV, and the worst by 3.9 eV. Sorted afterwards, those with a face that is said to be made neutral by a partly filled plane, or with a warning of a field, did no better than predicting no change, and those with a gap of over 6 eV were about 1.2 eV off. The work and the dipole are unchecked. About a fifth of the library was added after this comparison: most of its magnets, ordered alloys and semimetals, every crystal of over 24 atoms, and those with Pr, Nd or a noble gas.", "properties": {"valence offset": {"bar": "missed, with a mean error in a change of 0.92 eV, against a bar of 0.35 and 1.76 for predicting no change", "least_change_taken_as_resolved": "0.95 eV"}, "conduction offset": {"bar": "missed, with a mean error in a change of 0.70 eV, against a bar of 0.35 and 1.42 for predicting no change", "least_change_taken_as_resolved": "0.95 eV"}}}, "known_limit": "Our DFT code often warns that a k-mesh, which is shifted off Γ, lacks the crystal's symmetry. For 107 bulk crystals with that warning, the HSE06 gaps were within 0.1 eV of VASP's. Its effect on the slabs is untested.", "warnings": ["Only those faces of Bi₂Se₃O₁₀ that have small cells were tried, so it may have one of lower energy.", "Nothing tests how far the two crystals would react in time, or whether this interface could be grown. Other faces, endings or oxygen contents can give very different values."], "caution": "Some of these results are doubtful; see the notes after them.", "substrate": {"formula": "ZrO2", "space_group": "P2_1/c", "lattice_lengths_A": [5.141, 5.22, 5.318], "face": "(110)", "cells_in_the_ending": 1, "outer_planes_before_relaxing": "ZrO₃, Zr at 0.5 Å, O at 0.8 Å, O at 1.5 Å", "on_the_relaxed_bare_face": "each element's outermost atom lies at a depth of 0.0 Å for O and 0.4 Å for Zr", "hse06_gap_eV": 5.2, "r2scan_rvv10_gap_without_spin_orbit_coupling_eV": 4.13, "spin_orbit_coupling_included": true, "bare_ionisation_energy_eV": 6.92, "bare_electron_affinity_eV": 1.71}, "film": {"formula": "Bi2Se3O10", "space_group": "C2/c", "lattice_lengths_A": [15.754, 7.417, 8.029], "face": "(11-1)", "cells_in_the_ending": 1, "outer_planes_before_relaxing": "O, BiSeO at 1.4 Å, SeO₃ at 2.0 Å, O₃ at 2.4 Å", "on_the_relaxed_bare_face": "each element's outermost atom lies at a depth of 0.0 Å for O, 1.3 Å for Se and 1.4 Å for Bi", "note": "The lattice lengths are the unstrained crystal's, and the bare levels the strained film's.", "hse06_gap_eV": 4.45, "r2scan_rvv10_gap_without_spin_orbit_coupling_eV": 3.95, "spin_orbit_coupling_included": true, "bare_ionisation_energy_eV": 7.94, "bare_electron_affinity_eV": 3.49}, "fit": "1 cell of Bi₂Se₃O₁₀(11-1) on 2 of ZrO₂(110), with [1-10] along [1-11], in 77.4 Å² and 240 atoms; the film is strained by +0.1% and −3.0% in the plane and +0.9% along its normal", "values": {"valence_offset_eV": -0.44, "conduction_offset_eV": -1.2, "work_of_separation_J_per_m2": 1.21, "shortest_distance_across_A": 2.08, "interface_dipole_eV": 0.58, "alignment": "staggered (type II), with the lower conduction edge in Bi₂Se₃O₁₀ and the higher valence edge in ZrO₂"}, "standard_errors": {"work_of_separation_J_per_m2": 0.06, "valence_offset_eV": 0.38, "conduction_offset_eV": 0.38, "interface_dipole_eV": 0.36, "shortest_distance_across_A": 0.01}, "definitions": {"valence_offset_eV": "The film's valence edge less the substrate's.", "conduction_offset_eV": "The film's conduction edge less the substrate's.", "work_of_separation_J_per_m2": "The energy to part the interface into two relaxed slabs, with the film still strained.", "shortest_distance_across_A": "The shortest distance between an atom of the substrate and one of the film.", "interface_dipole_eV": "How far joining raises the film's levels against the substrate's, from where a common vacuum level puts them.", "standard_errors": "Rough allowances for tied endings, a field in a slab, charge in r²SCAN's bands or a semimetal's gap on the k-mesh. They aren't statistical, and leave out the method's own error."}, "search": ["the learned potential PET-MAD, with D3's dispersion, relaxed 32 placings of 2 pairs of endings, and has a work of separation of 1.28 J/m² for this one", "ZrO₂ ends, before relaxing and in one cell of its face, in ZrO₃, Zr at 0.5 Å, O at 0.8 Å, O at 1.5 Å", "Bi₂Se₃O₁₀ ends, before relaxing and in one cell of its face, in O, BiSeO at 1.4 Å, SeO₃ at 2.0 Å, O₃ at 2.4 Å"], "other_endings": ["in the same DFT with Bi₂Se₃O₁₀ ending in O, O at 0.9 Å, Se at 1.3 Å, BiO₂ at 1.9 Å (the cut goes through a plane of BiO₃, and leaves it partly filled, with O), which ranks 0.07 J/m² behind: valence offset −1.20 eV, conduction offset −1.95 eV, dipole −0.13 eV and work of separation 1.10 J/m², with a bare ionisation energy of 7.98 eV for Bi₂Se₃O₁₀ and Bi–O nearest across (its joined cell's furthest atom, of O, moved 1.38 Å; less sure, for a rearranged joined cell and a rearranged bare slab)", "another pair of endings ties with the first, in this ranking or in the potential's alone, so its values could have come first"], "bonding": "shortest distance across 2.08 Å (O–Zr, the film's atom first); contacts within 1.17 times their covalent radii and 0.7 Å of both atoms' shortest: O–Zr 5.2 per nm² at 2.08–2.44 Å, Bi–O 3.9 per nm² at 2.20–2.32 Å", "structure": {"cell_A": [[4.488, 7.28, 0.0], [-6.149, 7.28, 0.0], [0.0, 0.0, 56.0]], "symbols": "O O O Zr Zr O O Zr Zr O O O O O O Zr Zr O O Zr Zr O O O O O O Zr Zr O O Zr Zr O O O O O O Zr Zr O O Zr Zr O O O O O O Zr Zr O O Zr Zr O O O O O O Zr Zr O O Zr Zr O O O O O O Zr Zr O O Zr Zr O O O O O O Zr Zr O O Zr Zr O O O O O O Zr Zr O O Zr Zr O O O O O O Zr Zr O O Zr Zr O O O O O Bi Se O O O Se O O O Bi O Se O O Se O Bi O O O Se O O O O Se Bi O O Bi Se O O O O Se O O O Bi O Se O O Se O Bi O O O Se O O O O Se Bi O O Bi Se O O O O Se O O O Bi O Se O O Se O Bi O O O Se O O O O Se Bi O O Bi Se O O O O Se O O O Bi O Se O O Se O Bi O O O Se O O O Se Bi O O", "substrate_atoms": 120, "positions_from_the_learned_potential_A": [[-3.37, 11.45, 7.6], [0.26, 4.27, 7.66], [3.08, 7.17, 7.73], [1.43, 2.59, 7.98], [1.54, 5.93, 8.1], [-4.84, 7.77, 7.94], [-1.07, 9.55, 9.1], [-2.04, 11.36, 9.23], [-1.21, 7.5, 9.38], [-3.71, 9.99, 9.63], [0.06, 5.82, 9.69], [2.69, 5.72, 9.81], [-2.41, 7.93, 11.16], [-5.06, 8.02, 11.24], [-2.05, 10.92, 11.33], [1.44, 6.25, 11.47], [-3.78, 9.68, 11.67], [1.44, 4.22, 11.91], [-0.31, 5.97, 12.64], [-1.19, 7.79, 12.95], [-0.3, 3.96, 13.14], [2.35, 6.59, 13.25], [0.93, 2.19, 13.36], [-2.56, 9.52, 13.41], [-2.42, 11.7, 14.8], [1.07, 4.47, 14.86], [-1.19, 7.35, 14.96], [-3.85, 9.97, 15.07], [2.35, 6.15, 15.26], [-3.85, 7.97, 15.57], [0.53, 2.43, 16.28], [-0.36, 4.26, 16.59], [-5.62, 7.71, 16.78], [-2.96, 10.33, 16.89], [0.93, 5.93, 17.0], [3.59, 5.98, 17.05], [-1.59, 8.16, 18.44], [-4.25, 8.22, 18.49], [-0.36, 3.81, 18.6], [2.3, 6.44, 18.71], [-2.96, 9.89, 18.9], [2.3, 4.44, 19.21], [0.53, 6.18, 19.9], [-5.68, 8.01, 20.2], [0.54, 4.16, 20.4], [3.2, 6.79, 20.52], [-4.38, 9.67, 20.63], [-1.74, 9.77, 20.69], [-1.51, 11.94, 22.1], [1.91, 4.67, 22.09], [-5.69, 7.58, 22.22], [-2.97, 10.24, 22.44], [3.21, 6.33, 22.55], [-2.93, 8.24, 22.93], [1.42, 2.63, 23.57], [0.37, 4.42, 23.76], [-4.73, 7.87, 23.93], [-2.22, 10.9, 24.26], [1.81, 6.02, 24.25], [-1.7, 13.57, 24.32], [-2.54, 4.17, 7.6], [-0.57, 11.55, 7.66], [-2.24, 7.17, 7.73], [0.6, 9.86, 7.98], [-3.78, 5.93, 8.1], [0.47, 7.77, 7.94], [-0.24, 2.27, 9.1], [-1.21, 4.09, 9.23], [4.11, 7.5, 9.38], [1.6, 9.99, 9.63], [-0.77, 13.1, 9.69], [-2.62, 5.72, 9.81], [2.91, 7.93, 11.16], [0.26, 8.02, 11.24], [-1.22, 3.64, 11.33], [-3.87, 6.25, 11.47], [1.54, 9.68, 11.67], [0.61, 11.5, 11.91], [-1.14, 13.25, 12.64], [-0.36, 0.51, 12.95], [-1.14, 11.24, 13.14], [-2.96, 6.59, 13.25], [0.1, 9.46, 13.36], [-1.73, 2.24, 13.41], [-1.59, 4.42, 14.8], [0.24, 11.75, 14.86], [4.13, 7.35, 14.96], [1.47, 9.97, 15.07], [-2.96, 6.15, 15.26], [1.47, 7.97, 15.57], [-0.31, 9.71, 16.28], [-1.19, 11.53, 16.59], [-0.3, 7.71, 16.78], [-2.13, 3.06, 16.89], [-4.39, 5.93, 17.0], [-1.73, 5.98, 17.05], [3.73, 8.16, 18.44], [1.07, 8.22, 18.49], [-1.19, 11.09, 18.6], [-3.02, 6.44, 18.71], [-2.13, 2.61, 18.9], [-3.02, 4.44, 19.21], [-4.79, 6.18, 19.9], [-0.38, 8.0, 20.22], [-0.28, 11.44, 20.42], [-2.16, 6.82, 20.54], [0.91, 9.66, 20.61], [-0.91, 2.44, 20.69], [-0.76, 4.66, 22.0], [-3.39, 4.61, 22.14], [-0.4, 7.63, 22.22], [-2.17, 2.89, 22.41], [-2.1, 6.35, 22.61], [2.26, 8.12, 22.86], [0.5, 9.9, 23.72], [-0.31, 11.76, 23.87], [0.58, 7.78, 24.0], [-1.22, 3.24, 24.08], [-3.6, 6.15, 24.11], [-0.77, 6.17, 24.23], [2.06, 3.82, 48.4], [-3.47, 7.4, 47.05], [0.47, 1.37, 46.85], [-3.48, 11.31, 46.92], [-1.87, 10.91, 46.76], [2.71, 8.55, 46.67], [-4.2, 10.15, 45.91], [-4.08, 5.93, 46.43], [0.32, 9.43, 46.31], [2.35, 5.51, 46.27], [-1.13, 13.89, 45.99], [-1.65, 8.72, 45.74], [-0.47, 6.76, 45.72], [1.82, 9.42, 45.5], [-3.25, 5.73, 44.98], [-0.07, 1.73, 44.78], [-0.63, 5.61, 44.51], [1.61, 8.24, 44.25], [2.86, 6.41, 44.1], [-3.81, 8.23, 43.84], [-1.0, 9.58, 43.73], [0.88, 5.52, 43.73], [0.96, 1.86, 43.4], [-0.9, 12.28, 43.47], [-1.36, 6.61, 43.26], [-3.19, 11.12, 43.15], [-2.46, 3.85, 42.97], [-1.59, 10.9, 42.89], [-3.5, 6.26, 42.73], [0.09, 0.59, 42.59], [2.52, 6.51, 41.73], [-0.1, 8.09, 41.59], [-2.02, 3.5, 41.43], [-1.16, 10.54, 41.35], [-0.42, 3.27, 41.16], [-2.22, 7.7, 40.99], [1.77, 9.39, 40.88], [1.62, 5.24, 40.9], [-4.45, 8.81, 40.72], [-2.61, 4.78, 40.57], [0.23, 6.12, 40.51], [-0.34, 0.73, 40.37], [-0.71, 13.43, 40.3], [-2.99, 8.81, 39.86], [2.55, 5.29, 39.48], [-0.37, 8.6, 39.39], [-0.97, 12.35, 39.0], [-3.26, 7.74, 38.56], [-1.96, 5.88, 38.5], [1.96, 7.77, 38.36], [0.31, 1.83, 38.3], [-3.99, 5.07, 38.15], [0.57, 8.66, 37.97], [0.41, 4.51, 37.99], [-1.74, 13.46, 37.87], [-1.89, 3.35, 37.72], [-2.82, 10.63, 37.51], [-0.29, 3.11, 37.44], [2.28, 5.8, 37.28], [-0.33, 7.38, 37.14], [-2.37, 6.01, 36.25], [-4.99, 7.6, 36.11], [-2.43, 10.29, 35.95], [0.1, 2.77, 35.88], [-0.82, 10.06, 35.68], [3.53, 7.21, 35.51], [-3.12, 8.89, 35.4], [-3.27, 4.74, 35.43], [1.29, 8.32, 35.24], [-3.01, 11.56, 35.09], [-4.66, 5.63, 35.03], [-0.75, 7.52, 34.89], [0.55, 5.66, 34.82], [2.76, 8.32, 34.39], [-2.34, 4.8, 34.0], [-5.25, 8.11, 33.91], [0.29, 4.58, 33.52], [2.49, 7.24, 33.08], [-2.36, 12.66, 33.02], [-2.93, 7.28, 32.89], [-0.09, 8.62, 32.82], [1.76, 4.58, 32.67], [-4.32, 8.16, 32.49], [0.01, 11.29, 32.51], [-0.48, 5.69, 32.39], [-2.29, 10.13, 32.25], [-1.56, 2.86, 32.04], [-0.69, 9.89, 31.96], [-2.61, 5.3, 31.81], [-5.22, 6.89, 31.66], [3.45, 5.59, 30.78], [0.81, 7.12, 30.65], [-1.04, 2.56, 30.51], [-0.26, 9.55, 30.41], [0.56, 2.34, 30.41], [-1.3, 6.66, 29.91], [2.75, 8.45, 29.93], [-3.42, 11.65, 29.7], [-3.59, 7.86, 29.74], [-1.65, 3.91, 29.7], [1.2, 5.11, 29.55], [-5.67, 6.92, 29.43], [-4.28, 5.27, 28.87], [-2.14, 7.93, 28.9], [-2.51, 12.25, 28.42], [0.62, 7.46, 28.44], [0.16, 11.36, 27.63], [-2.34, 6.93, 27.56], [-0.99, 5.15, 27.88], [2.89, 7.25, 27.0], [-3.67, 9.96, 27.55], [-2.72, 4.14, 27.06], [1.65, 8.33, 27.35], [0.9, 4.03, 25.93], [-0.55, 12.09, 26.24], [-0.27, 2.64, 27.77], [1.04, 2.59, 26.81], [-2.89, 12.5, 25.87], [0.58, 8.17, 26.04], [-5.17, 8.47, 25.94]], "relaxed_positions_A": [[-3.37, 11.45, 7.6], [0.26, 4.27, 7.66], [3.08, 7.17, 7.73], [1.43, 2.59, 7.98], [1.54, 5.93, 8.1], [-4.84, 7.77, 7.94], [-1.07, 9.55, 9.1], [-2.04, 11.36, 9.23], [-1.21, 7.5, 9.38], [-3.71, 9.99, 9.63], [0.06, 5.82, 9.69], [2.69, 5.72, 9.81], [-2.41, 7.93, 11.16], [-5.06, 8.02, 11.24], [-2.05, 10.92, 11.33], [1.44, 6.25, 11.47], [-3.78, 9.68, 11.67], [1.44, 4.22, 11.91], [-0.31, 5.97, 12.64], [-1.19, 7.79, 12.95], [-0.3, 3.96, 13.14], [2.35, 6.59, 13.25], [0.93, 2.19, 13.36], [-2.56, 9.52, 13.41], [-2.42, 11.7, 14.8], [1.07, 4.47, 14.86], [-1.19, 7.35, 14.96], [-3.85, 9.97, 15.07], [2.35, 6.15, 15.26], [-3.85, 7.97, 15.57], [0.53, 2.43, 16.28], [-0.36, 4.26, 16.59], [-5.62, 7.71, 16.78], [-2.96, 10.33, 16.89], [0.93, 5.93, 17.0], [3.59, 5.98, 17.05], [-1.59, 8.16, 18.44], [-4.25, 8.22, 18.49], [-0.36, 3.81, 18.6], [2.3, 6.44, 18.71], [-2.96, 9.89, 18.9], [2.3, 4.44, 19.21], [0.52, 6.18, 19.91], [-5.67, 8.01, 20.2], [0.54, 4.16, 20.39], [3.19, 6.79, 20.53], [-4.38, 9.66, 20.64], [-1.74, 9.77, 20.7], [-1.52, 11.94, 22.1], [1.9, 4.68, 22.09], [-5.69, 7.59, 22.22], [-2.98, 10.24, 22.42], [3.21, 6.34, 22.53], [-2.93, 8.25, 22.93], [1.43, 2.64, 23.59], [0.36, 4.42, 23.76], [-4.73, 7.88, 23.93], [-2.22, 10.92, 24.28], [1.81, 6.02, 24.26], [-1.7, 13.58, 24.33], [-2.54, 4.17, 7.6], [-0.57, 11.55, 7.66], [-2.24, 7.17, 7.73], [0.6, 9.86, 7.98], [-3.78, 5.93, 8.1], [0.47, 7.77, 7.94], [-0.24, 2.27, 9.1], [-1.21, 4.09, 9.23], [4.11, 7.5, 9.38], [1.6, 9.99, 9.63], [-0.77, 13.1, 9.69], [-2.62, 5.72, 9.81], [2.91, 7.93, 11.16], [0.26, 8.02, 11.24], [-1.22, 3.64, 11.33], [-3.87, 6.25, 11.47], [1.54, 9.68, 11.67], [0.61, 11.5, 11.91], [-1.14, 13.25, 12.64], [-0.36, 0.51, 12.95], [-1.14, 11.24, 13.14], [-2.96, 6.59, 13.25], [0.1, 9.46, 13.36], [-1.73, 2.24, 13.41], [-1.59, 4.42, 14.8], [0.24, 11.75, 14.86], [4.13, 7.35, 14.96], [1.47, 9.97, 15.07], [-2.96, 6.15, 15.26], [1.47, 7.97, 15.57], [-0.31, 9.71, 16.28], [-1.19, 11.53, 16.59], [-0.3, 7.71, 16.78], [-2.13, 3.06, 16.89], [-4.39, 5.93, 17.0], [-1.73, 5.98, 17.05], [3.73, 8.16, 18.44], [1.07, 8.22, 18.49], [-1.19, 11.09, 18.6], [-3.02, 6.44, 18.71], [-2.13, 2.61, 18.9], [-3.02, 4.44, 19.21], [-4.8, 6.17, 19.91], [-0.38, 8.0, 20.22], [-0.29, 11.44, 20.41], [-2.17, 6.82, 20.54], [0.92, 9.66, 20.62], [-0.9, 2.44, 20.7], [-0.77, 4.65, 22.0], [-3.4, 4.61, 22.14], [-0.39, 7.62, 22.22], [-2.18, 2.89, 22.39], [-2.1, 6.35, 22.6], [2.25, 8.12, 22.85], [0.48, 9.9, 23.72], [-0.3, 11.76, 23.85], [0.58, 7.79, 24.0], [-1.22, 3.22, 24.08], [-3.6, 6.15, 24.11], [-0.77, 6.17, 24.24], [2.06, 3.81, 48.39], [-3.47, 7.39, 47.04], [0.47, 1.36, 46.84], [-3.49, 11.29, 46.91], [-1.87, 10.9, 46.75], [2.71, 8.54, 46.66], [-4.2, 10.13, 45.9], [-4.08, 5.92, 46.43], [0.32, 9.42, 46.3], [2.35, 5.49, 46.27], [-1.13, 13.88, 45.99], [-1.65, 8.71, 45.74], [-0.47, 6.75, 45.71], [1.82, 9.41, 45.49], [-3.25, 5.72, 44.97], [-0.07, 1.72, 44.77], [-0.63, 5.6, 44.5], [1.61, 8.23, 44.24], [2.86, 6.39, 44.1], [-3.82, 8.22, 43.83], [-1.0, 9.57, 43.73], [0.88, 5.51, 43.72], [0.96, 1.85, 43.39], [-0.91, 12.27, 43.47], [-1.36, 6.59, 43.25], [-3.19, 11.1, 43.15], [-2.46, 3.84, 42.97], [-1.59, 10.89, 42.89], [-3.5, 6.25, 42.73], [0.09, 0.58, 42.58], [2.52, 6.49, 41.72], [-0.1, 8.08, 41.58], [-2.03, 3.49, 41.42], [-1.16, 10.53, 41.35], [-0.42, 3.26, 41.15], [-2.22, 7.69, 40.98], [1.77, 9.37, 40.87], [1.62, 5.22, 40.9], [-4.45, 8.8, 40.71], [-2.61, 4.76, 40.56], [0.23, 6.11, 40.5], [-0.35, 0.72, 40.37], [-0.71, 13.42, 40.3], [-2.99, 8.8, 39.86], [2.55, 5.28, 39.47], [-0.37, 8.59, 39.38], [-0.97, 12.34, 38.99], [-3.26, 7.72, 38.55], [-1.96, 5.86, 38.49], [1.96, 7.76, 38.36], [0.31, 1.82, 38.29], [-3.99, 5.06, 38.14], [0.57, 8.64, 37.96], [0.41, 4.49, 37.98], [-1.74, 13.45, 37.86], [-1.89, 3.33, 37.72], [-2.82, 10.62, 37.51], [-0.29, 3.1, 37.43], [2.28, 5.78, 37.28], [-0.33, 7.37, 37.14], [-2.37, 6.0, 36.24], [-4.99, 7.59, 36.1], [-2.43, 10.28, 35.94], [0.1, 2.76, 35.87], [-0.82, 10.04, 35.67], [3.53, 7.19, 35.51], [-3.12, 8.88, 35.39], [-3.27, 4.73, 35.42], [1.29, 8.31, 35.24], [-3.01, 11.55, 35.08], [-4.66, 5.61, 35.02], [-0.75, 7.51, 34.89], [0.55, 5.65, 34.82], [2.76, 8.31, 34.38], [-2.34, 4.78, 34.0], [-5.25, 8.09, 33.9], [0.29, 4.57, 33.51], [2.49, 7.23, 33.07], [-2.36, 12.65, 33.01], [-2.93, 7.26, 32.88], [-0.09, 8.61, 32.81], [1.76, 4.57, 32.66], [-4.32, 8.15, 32.48], [0.01, 11.28, 32.5], [-0.48, 5.68, 32.39], [-2.29, 10.12, 32.24], [-1.56, 2.84, 32.03], [-0.69, 9.88, 31.96], [-2.61, 5.29, 31.8], [-5.22, 6.88, 31.66], [3.46, 5.56, 30.78], [0.81, 7.1, 30.59], [-1.04, 2.55, 30.51], [-0.27, 9.54, 30.4], [0.56, 2.32, 30.42], [-1.32, 6.65, 29.92], [2.75, 8.44, 29.92], [-3.41, 11.6, 29.71], [-3.6, 7.84, 29.75], [-1.64, 3.91, 29.71], [1.22, 5.09, 29.53], [-5.67, 6.88, 29.41], [-4.26, 5.25, 28.88], [-2.15, 7.91, 28.9], [-2.47, 12.17, 28.45], [0.59, 7.47, 28.43], [0.14, 11.35, 27.62], [-2.35, 6.91, 27.56], [-1.0, 5.11, 27.85], [2.91, 7.23, 27.08], [-3.7, 9.94, 27.57], [-2.73, 4.09, 27.07], [1.68, 8.34, 27.38], [0.89, 4.03, 25.94], [-0.54, 12.11, 26.25], [-0.29, 2.65, 27.77], [1.03, 2.58, 26.81], [-2.89, 12.5, 25.83], [0.66, 8.2, 26.04], [-5.2, 8.46, 25.95]], "largest_force_eV_per_A": 0.065}, "notes_on_the_results": {"warnings": ["The joined cell has rearranged, moving an atom of O in Bi₂Se₃O₁₀ by 2.2 Å, and another search could end elsewhere.", "Alone, the slab of Bi₂Se₃O₁₀ has rearranged, moving an atom of O by 1.3 Å. Its bare levels are that slab's, and the work is measured against it.", "The comparison with measurements had no search of the whole zone, and took every spin–orbit shift from r²SCAN, so it doesn't test how the edges of Bi₂Se₃O₁₀ are found here."]}, "run_times": ["structure search with the learned potential PET-MAD and D3 (240 atoms): 1,143 s on 16 vCPUs (AMD EPYC).", "r²SCAN+rVV10 potentials and edges of a bulk crystal in our DFT code, 2 runs (12 to 30 atoms): 6 to 12 s each on 16 vCPUs (AMD EPYC).", "HSE06 band edges of a bulk crystal in our DFT code (12 atoms): 7 s on 16 vCPUs (AMD EPYC).", "HSE06 band edges of a bulk crystal in our DFT code (30 atoms): 10 s on 60 vCPUs (AMD EPYC).", "r²SCAN+rVV10 relaxation of a slab in our DFT code, 5 runs (120 to 240 atoms): 107 to 1,026 s each on 16 vCPUs (Intel Xeon).", "r²SCAN+rVV10 single point of a slab in our DFT code, 2 runs (240 atoms): 380 to 762 s each on 60 vCPUs (Intel Xeon).", "r²SCAN+rVV10 single point of a slab in our DFT code, 3 runs (120 atoms): 137 to 181 s each on 16 vCPUs (Intel Xeon).", "HSE06 band edges of ZrO₂, at listed points and over the zone, in our DFT code (12 atoms): 13 s on 16 vCPUs (AMD EPYC).", "HSE06 band edges of Bi₂Se₃O₁₀, at listed points and over the zone, in our DFT code (30 atoms): 31 s on 16 vCPUs (Intel Xeon).", "HSE06 band edges of Bi₂Se₃O₁₀ over the zone, without and with spin–orbit coupling, each started from r²SCAN, in our DFT code (30 atoms): 659 s on 16 vCPUs (Intel Xeon)."]}